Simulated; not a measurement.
{"series": "Au clusters on bare AlN(10-10)", "what_changes": "the number of atoms", "about": "These values are gathered from the members' own records, and the series may have further members that aren't given here. A pair of members is compared in the methods that have both. The methods disagree on it if two put it in opposite orders, each by more than any stated margin, and it's otherwise too close to tell if one is within that margin. Signs are counted likewise. A percentage is null where the mean size is within the margin. Agreement between methods doesn't show that they're right.", "quantities": [{"quantity": "heaped less flat, for the whole cluster (positive if flat is lower), in eV", "methods_and_checks": ["Slab DFT in our DFT code, on the lowest flat and heaped clusters that a search with learned potentials and DFT found. Each semilocal method relaxed those, and any hybrid's or VASP's values are single points. A positive binding is a gain. One that breaks or much stretches a bond of the slab counts as reacted, and is used only where no other was found, or where most clusters react. A cluster is heaped if an atom sits on top of others, or stands over 1.2 Å above one and clearly further from the slab, so an upright one counts. Any other is called flat, and can be tilted, puckered or even three-dimensional. Either may be a saddle. This method missed our own marks against measurements. In r²SCAN+rVV10, dimers' binding on metals had a median error of 47% (0.09 eV; always guessing the measured median gives 34%), too strong in 6 of 14, with the right sign in 10 of 11 changes over 0.1 eV. Lone atoms' binding, nearly all on metals, had a median error of 26% (0.53 eV; always guessing the measured median gives 15%), too strong in 21 of 26, with the right sign in 48 of 62 changes over 0.1 eV. Whether the flat cluster of six is the lower gave the observed wetting in 50 of 59 pairs, and wrongly said 'wets' in 9 and 'does not wet' in 0, while guessing that metals alone are wetted gets 50. No nitride, silica or passivated face was among these. The search can miss a form's lowest cluster, and the slab, its mesh or a sheet's cell can be too small. A search of twice the effort from another seed, on 25 random pairs whose surface mostly stays intact, ended over 0.1 eV lower for 8 of 129 structures and as much higher for 1 (by at most 1.2 eV, or 11% of that one's binding against free atoms). It found 6 forms that the first hadn't, and missed 3. With a denser mesh (and a metal one layer thicker) or a wider sheet, the binding per atom of 12 clusters of four against free atoms moved by at most 0.09 eV (2%). Heaped less flat moved by at most 0.11 eV (10% of its mean size), but for one case whose new search missed the lowest heap, by 2.0 eV."], "members": [{"member": "2 atoms", "r²SCAN+rVV10": 0.93, "PBEsol": 0.96, "rev-vdW-DF2": 0.83, "HSE06+D3(BJ)": 0.91}, {"member": "3 atoms", "r²SCAN+rVV10": 0.64, "PBEsol": 0.53, "rev-vdW-DF2": 0.58}, {"member": "4 atoms", "note": "Its own record lists doubts.", "r²SCAN+rVV10": 0.16, "PBEsol": 0.19, "rev-vdW-DF2": 0.1, "HSE06+D3(BJ)": 0.26}], "agreement": {"margin": 0.05, "all methods": {"on_each_member's_sign": {"agree": 3, "disagree": 0}, "on_each_pair's_order": {"agree": 3, "disagree": 0}}, "PBEsol against r²SCAN+rVV10": {"on_each_member's_sign": {"agree": 3, "disagree": 0}, "on_each_pair's_order": {"agree": 3, "disagree": 0}, "mean_difference": -0.0167, "mean_absolute_difference_as_percent_of_the_mean_size": 9.8, "mean_absolute_difference_in_changes_between_members_as_percent_of_their_mean_size": 18.2}, "rev-vdW-DF2 against r²SCAN+rVV10": {"on_each_member's_sign": {"agree": 3, "disagree": 0}, "on_each_pair's_order": {"agree": 3, "disagree": 0}, "mean_difference": -0.0733, "mean_absolute_difference_as_percent_of_the_mean_size": 12.7, "mean_absolute_difference_in_changes_between_members_as_percent_of_their_mean_size": 5.2}, "HSE06+D3(BJ) against r²SCAN+rVV10": {"on_each_member's_sign": {"agree": 2, "disagree": 0}, "on_each_pair's_order": {"agree": 1, "disagree": 0}, "mean_difference": 0.04, "mean_absolute_difference_as_percent_of_the_mean_size": 11.0, "mean_absolute_difference_in_changes_between_members_as_percent_of_their_mean_size": 15.6}}}, {"quantity": "binding of the last atom, against a lone adatom, in eV", "methods_and_checks": ["Slab DFT in our DFT code, on the lowest flat and heaped clusters that a search with learned potentials and DFT found. Each semilocal method relaxed those, and any hybrid's or VASP's values are single points. A positive binding is a gain. One that breaks or much stretches a bond of the slab counts as reacted, and is used only where no other was found, or where most clusters react. A cluster is heaped if an atom sits on top of others, or stands over 1.2 Å above one and clearly further from the slab, so an upright one counts. Any other is called flat, and can be tilted, puckered or even three-dimensional. Either may be a saddle. This method missed our own marks against measurements. In r²SCAN+rVV10, dimers' binding on metals had a median error of 47% (0.09 eV; always guessing the measured median gives 34%), too strong in 6 of 14, with the right sign in 10 of 11 changes over 0.1 eV. Lone atoms' binding, nearly all on metals, had a median error of 26% (0.53 eV; always guessing the measured median gives 15%), too strong in 21 of 26, with the right sign in 48 of 62 changes over 0.1 eV. Whether the flat cluster of six is the lower gave the observed wetting in 50 of 59 pairs, and wrongly said 'wets' in 9 and 'does not wet' in 0, while guessing that metals alone are wetted gets 50. No nitride, silica or passivated face was among these. The search can miss a form's lowest cluster, and the slab, its mesh or a sheet's cell can be too small. A search of twice the effort from another seed, on 25 random pairs whose surface mostly stays intact, ended over 0.1 eV lower for 8 of 129 structures and as much higher for 1 (by at most 1.2 eV, or 11% of that one's binding against free atoms). It found 6 forms that the first hadn't, and missed 3. With a denser mesh (and a metal one layer thicker) or a wider sheet, the binding per atom of 12 clusters of four against free atoms moved by at most 0.09 eV (2%). Heaped less flat moved by at most 0.11 eV (10% of its mean size), but for one case whose new search missed the lowest heap, by 2.0 eV."], "members": [{"member": "2 atoms", "r²SCAN+rVV10": 1.22, "PBEsol": 1.49, "rev-vdW-DF2": 1.31, "HSE06+D3(BJ)": 1.3}, {"member": "3 atoms", "r²SCAN+rVV10": 0.59, "PBEsol": 0.55, "rev-vdW-DF2": 0.52}, {"member": "4 atoms", "note": "Its own record lists doubts.", "r²SCAN+rVV10": 1.08, "PBEsol": 1.36, "rev-vdW-DF2": 1.1}], "agreement": {"margin": 0.05, "all methods": {"on_each_member's_sign": {"agree": 3, "disagree": 0}, "on_each_pair's_order": {"agree": 3, "disagree": 0}}, "PBEsol against r²SCAN+rVV10": {"on_each_member's_sign": {"agree": 3, "disagree": 0}, "on_each_pair's_order": {"agree": 3, "disagree": 0}, "mean_difference": 0.17, "mean_absolute_difference_as_percent_of_the_mean_size": 20.4, "mean_absolute_difference_in_changes_between_members_as_percent_of_their_mean_size": 50.8}, "rev-vdW-DF2 against r²SCAN+rVV10": {"on_each_member's_sign": {"agree": 3, "disagree": 0}, "on_each_pair's_order": {"agree": 3, "disagree": 0}, "mean_difference": 0.0133, "mean_absolute_difference_as_percent_of_the_mean_size": 6.2, "mean_absolute_difference_in_changes_between_members_as_percent_of_their_mean_size": 25.4}}}, {"quantity": "energy per atom over the bulk metal, in eV", "methods_and_checks": ["Slab DFT in our DFT code, on the lowest flat and heaped clusters that a search with learned potentials and DFT found. Each semilocal method relaxed those, and any hybrid's or VASP's values are single points. A positive binding is a gain. One that breaks or much stretches a bond of the slab counts as reacted, and is used only where no other was found, or where most clusters react. A cluster is heaped if an atom sits on top of others, or stands over 1.2 Å above one and clearly further from the slab, so an upright one counts. Any other is called flat, and can be tilted, puckered or even three-dimensional. Either may be a saddle. This method missed our own marks against measurements. In r²SCAN+rVV10, dimers' binding on metals had a median error of 47% (0.09 eV; always guessing the measured median gives 34%), too strong in 6 of 14, with the right sign in 10 of 11 changes over 0.1 eV. Lone atoms' binding, nearly all on metals, had a median error of 26% (0.53 eV; always guessing the measured median gives 15%), too strong in 21 of 26, with the right sign in 48 of 62 changes over 0.1 eV. Whether the flat cluster of six is the lower gave the observed wetting in 50 of 59 pairs, and wrongly said 'wets' in 9 and 'does not wet' in 0, while guessing that metals alone are wetted gets 50. No nitride, silica or passivated face was among these. The search can miss a form's lowest cluster, and the slab, its mesh or a sheet's cell can be too small. A search of twice the effort from another seed, on 25 random pairs whose surface mostly stays intact, ended over 0.1 eV lower for 8 of 129 structures and as much higher for 1 (by at most 1.2 eV, or 11% of that one's binding against free atoms). It found 6 forms that the first hadn't, and missed 3. With a denser mesh (and a metal one layer thicker) or a wider sheet, the binding per atom of 12 clusters of four against free atoms moved by at most 0.09 eV (2%). Heaped less flat moved by at most 0.11 eV (10% of its mean size), but for one case whose new search missed the lowest heap, by 2.0 eV."], "members": [{"member": "2 atoms", "r²SCAN+rVV10": 0.78, "PBEsol": 0.69, "rev-vdW-DF2": 0.57}, {"member": "3 atoms", "r²SCAN+rVV10": 0.78, "PBEsol": 0.76, "rev-vdW-DF2": 0.62}, {"member": "4 atoms", "note": "Its own record lists doubts.", "r²SCAN+rVV10": 0.66, "PBEsol": 0.59, "rev-vdW-DF2": 0.49}], "agreement": {"margin": 0.04, "all methods": {"on_each_member's_sign": {"agree": 3, "disagree": 0}, "on_each_pair's_order": {"agree": 2, "disagree": 0, "too_close_to_tell": 1}}, "PBEsol against r²SCAN+rVV10": {"on_each_member's_sign": {"agree": 3, "disagree": 0}, "on_each_pair's_order": {"agree": 2, "disagree": 0, "too_close_to_tell": 1}, "mean_difference": -0.06, "mean_absolute_difference_as_percent_of_the_mean_size": 8.1, "mean_absolute_difference_in_changes_between_members_as_percent_of_their_mean_size": 58.3}, "rev-vdW-DF2 against r²SCAN+rVV10": {"on_each_member's_sign": {"agree": 3, "disagree": 0}, "on_each_pair's_order": {"agree": 2, "disagree": 0, "too_close_to_tell": 1}, "mean_difference": -0.18, "mean_absolute_difference_as_percent_of_the_mean_size": 24.3, "mean_absolute_difference_in_changes_between_members_as_percent_of_their_mean_size": 41.7}}}]}